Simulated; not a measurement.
{"material": "Fm-3m Pt(100) on I4₁/amd ScVO₄(101)", "family": "metals on semiconductors and insulators", "design": {"substrate": "ScVO4", "film": "Pt", "fit": 1}, "method": "One abrupt interface between two stoichiometric slabs in vacuum, at 0 K, with the film strained to the substrate. Indices are on the axes of each space group's standard setting. Each crystal was relaxed beforehand in r²SCAN+rVV10 in VASP. The learned potential PET-MAD ranked its faces and endings, and with D3 chose the arrangement, and but for magnetic metals and some other magnets set the film's thinning and inner displacements and each slab's far face, which DFT holds as they are. r²SCAN+rVV10 in our DFT code (PAW, 480 eV, dipole correction) relaxed up to 6 Å on each side of the interface, and the same atoms of each slab alone, for up to three pairs of endings. The values are those of the pair with the highest work of separation less the cost of its two cuts, which is the potential's less what the bare slabs gain in DFT. Band edges are those of the unstrained bulk crystals in HSE06, plus any spin–orbit shift from r²SCAN in VASP, lined up by the atoms' potentials in each slab's middle, and followed to the interface along any field there.", "check_against_measurements": {"summary": "The barriers were compared with published measurements on 249 pairs, whatever face was measured and with a pair's two barriers related by its measured gap, and were 0.45 eV off for electrons and 0.53 for holes (root mean square), with the largest misses on wide gaps. Their differences between two substrates under one metal beat predicting none, though for electrons only narrowly without the gaps of over 5 eV, but those between two metals on one substrate didn't: they were 0.44 eV off against 0.38, though 70% of those measured at 0.2 eV or more had the right sign. The works were compared with those of 62 pairs, mostly from liquid drops on ceramics or glass and then raised by 28% (the median by which the solid metals' calculated surface energies exceed their liquids' measured surface tensions), and were 0.76 J/m² too high on average, most of all on nitrides, SiC and diamond, and their differences were worse than predicting none (1.04 against 0.54 J/m²). The dipole is unchecked. Where two metals' barriers were calculated to differ by 0.65 eV or more, the measured difference was typically a third of that, so a ranking of metals is the calculation's, and may not hold in real contacts. The 25 electron barriers that were calculated at 0.6 eV or less, with 1.5 eV or more for holes, were 0.5 eV too low on average. About a fifth of the library was added after this comparison: most of its magnets, ordered alloys and semimetals, every crystal of over 24 atoms, and those with Pr, Nd or a noble gas. Eleven electron barriers with those metals, seven of them Cr's, were then 0.77 eV off, or 0.43 without Cr on BN, which was 2.2 eV too low. Three more were stopped unfinished.", "properties": {"electron barrier": {"bar": "missed, with an error in a change of substrate of 0.63 eV, against a bar of 0.40 and 1.31 for predicting no change", "least_change_taken_as_resolved": "0.65 eV"}, "hole barrier": {"bar": "missed, with an error in a change of substrate of 0.80 eV, against a bar of 0.40 and 1.71 for predicting no change", "least_change_taken_as_resolved": "0.8 eV"}}, "failed": {"a barrier's change between two metals on one substrate": "an error of 0.44 eV, against a bar of 0.40 and 0.38 for predicting no change", "work of separation": "an error in a change of 1.04 J/m², against a bar of 0.45 and 0.54 for predicting no change"}}, "known_limit": "Against measurements of liquid metals on crystals with a gap, this method's works of separation did worse than predicting no change. They are those of ideal, clean faces, and can be many times the measured ones, above all on diamond, SiC and nitrides.", "warnings": ["Nothing tests how far the two crystals would react in time, or whether this interface could be grown. Other faces, endings or oxygen contents can give very different values."], "substrate": {"formula": "ScVO4", "space_group": "I4_1/amd", "lattice_lengths_A": [6.775, 6.775, 6.118], "face": "(101)", "cells_in_the_ending": 1, "outer_planes_before_relaxing": "Sc, O₃ at 0.4 Å, VO at 1.1 Å, VO at 2.3 Å", "on_the_relaxed_bare_face": "each element's outermost atom lies at a depth of 0.0 Å for O, 0.2 Å for Sc and 0.8 Å for V", "hse06_gap_eV": 4.14, "r2scan_rvv10_gap_without_spin_orbit_coupling_eV": 2.99, "spin_orbit_coupling_included": false, "bare_ionisation_energy_eV": 7.4, "bare_electron_affinity_eV": 3.27}, "film": {"formula": "Pt", "space_group": "Fm-3m", "lattice_lengths_A": [3.935, 3.935, 3.935], "face": "(100)", "cells_in_the_ending": 1, "outer_planes_before_relaxing": "Pt, Pt at 2.0 Å", "note": "The lattice lengths are the unstrained crystal's, and the bare levels the strained film's.", "bare_work_function_eV": 5.81}, "fit": "8 cells of Pt(100) on 2 of ScVO₄(101), with [01-1] along [1-1-1], in 61.8 Å² and 144 atoms; the film is strained by +2.9% and −3.0% in the plane and +0.2% along its normal", "values": {"electron_barrier_eV": 1.08, "hole_barrier_eV": 3.06, "work_of_separation_J_per_m2": 1.14, "shortest_distance_across_A": 2.15, "interface_dipole_eV": 1.46}, "standard_errors": {}, "definitions": {"electron_barrier_eV": "The substrate's conduction edge less the Fermi level.", "hole_barrier_eV": "The Fermi level less the substrate's valence edge.", "work_of_separation_J_per_m2": "The energy to part the interface into two relaxed slabs, with the film still strained.", "shortest_distance_across_A": "The shortest distance between an atom of the substrate and one of the film.", "interface_dipole_eV": "How far joining raises the film's levels against the substrate's, from where a common vacuum level puts them."}, "search": ["the learned potential PET-MAD, with D3's dispersion, relaxed 32 placings, and has a work of separation of 1.13 J/m² for this one", "ScVO₄ ends, before relaxing and in one cell of its face, in Sc, O₃ at 0.4 Å, VO at 1.1 Å, VO at 2.3 Å"], "other_endings": [], "bonding": "shortest distance across 2.15 Å (Pt–O, the film's atom first); contacts within 1.17 times their covalent radii and 0.7 Å of both atoms' shortest: Pt–O 6.5 per nm² at 2.15–2.19 Å, Pt–Sc 8.1 per nm² at 2.73–3.18 Å", "structure": {"cell_A": [[5.684, 0.0, 0.0], [-2.392, 10.88, 0.0], [0.0, 0.0, 43.2]], "symbols": "Sc O O O O V V O O O O Sc Sc O O O O V V O O O O Sc Sc O O O O V V O O O O Sc Sc O O O O V V O O O O Sc Sc O O O O V V O O O O Sc Sc O O O O V V O O O O Sc Sc O O O O V V O O O O Sc Sc O O O O V V O O O O Sc Pt Pt Pt Pt Pt Pt Pt Pt Pt Pt Pt Pt Pt Pt Pt Pt Pt Pt Pt Pt Pt Pt Pt Pt Pt Pt Pt Pt Pt Pt Pt Pt Pt Pt Pt Pt Pt Pt Pt Pt Pt Pt Pt Pt Pt Pt Pt Pt", "substrate_atoms": 96, "positions_from_the_learned_potential_A": [[1.3, 0.97, 7.58], [-0.12, 2.42, 7.34], [3.92, 4.63, 7.34], [1.24, 5.14, 7.85], [2.87, 2.13, 8.04], [4.25, 3.16, 8.11], [1.34, 5.21, 9.5], [1.1, 0.82, 9.59], [4.39, 3.26, 9.84], [3.98, 0.38, 10.25], [1.52, 3.7, 10.25], [2.61, 1.94, 10.56], [-0.32, 3.98, 11.66], [2.27, 0.04, 12.04], [0.7, 2.16, 12.03], [3.55, 2.64, 12.26], [1.18, 5.09, 12.75], [0.9, 0.67, 12.82], [3.74, 2.78, 13.95], [-0.57, 3.79, 14.02], [1.09, 0.81, 14.51], [2.37, 3.39, 14.76], [3.93, 1.29, 14.76], [0.9, 4.89, 15.09], [2.1, 1.56, 16.22], [0.62, 3.05, 16.55], [-0.94, 5.15, 16.55], [0.26, 0.19, 16.81], [3.57, 2.65, 17.29], [-0.75, 3.67, 17.36], [0.45, 0.33, 18.49], [1.82, 1.35, 18.56], [-0.61, 3.77, 19.08], [4.76, 0.94, 19.29], [2.29, 4.28, 19.28], [3.29, 2.45, 19.6], [0.43, 4.55, 20.72], [3.05, 0.59, 21.07], [1.44, 2.72, 21.02], [4.15, 3.08, 21.52], [0.32, 0.21, 21.74], [1.69, 1.26, 21.84], [4.42, 3.29, 23.17], [0.11, 4.31, 23.07], [1.8, 1.38, 23.5], [3.06, 4.03, 23.97], [4.75, 1.8, 24.0], [0.09, 0.0, 23.81], [2.95, 6.41, 7.58], [1.53, 7.86, 7.34], [-0.12, 10.07, 7.34], [2.88, 10.58, 7.85], [-1.17, 7.57, 8.04], [0.21, 8.6, 8.11], [2.98, 10.65, 9.5], [2.74, 6.26, 9.59], [0.35, 8.7, 9.84], [-0.06, 5.82, 10.25], [3.16, 9.14, 10.25], [-1.43, 7.38, 10.56], [1.33, 9.42, 11.66], [3.92, 5.48, 12.04], [2.35, 7.6, 12.03], [-0.49, 8.08, 12.26], [2.82, 10.53, 12.75], [2.55, 6.11, 12.82], [-0.3, 8.22, 13.95], [1.07, 9.23, 14.02], [2.74, 6.25, 14.51], [-1.66, 8.83, 14.76], [-0.1, 6.73, 14.76], [2.55, 10.33, 15.09], [3.74, 7.0, 16.22], [2.27, 8.49, 16.55], [0.71, 10.59, 16.55], [1.9, 5.63, 16.81], [-0.47, 8.09, 17.29], [0.9, 9.11, 17.36], [2.1, 5.77, 18.49], [3.46, 6.79, 18.56], [1.05, 9.21, 19.07], [0.71, 6.37, 19.29], [-1.76, 9.72, 19.29], [-0.75, 7.88, 19.6], [2.12, 9.99, 20.71], [-1.01, 6.03, 21.1], [3.08, 8.14, 21.0], [0.13, 8.58, 21.5], [1.9, 5.63, 21.74], [3.28, 6.68, 21.84], [0.48, 8.74, 23.14], [1.93, 9.65, 23.06], [3.3, 6.84, 23.5], [-0.71, 9.6, 24.03], [0.47, 7.21, 23.98], [1.58, 5.5, 23.82], [4.04, 5.62, 35.86], [2.56, 4.26, 33.95], [4.04, 5.62, 31.98], [2.59, 4.27, 30.03], [4.14, 5.65, 28.02], [2.63, 4.27, 26.02], [1.2, 5.62, 35.86], [-0.28, 4.26, 33.95], [1.2, 5.62, 31.98], [-0.25, 4.26, 30.0], [1.3, 5.59, 28.02], [-0.19, 4.25, 26.14], [-1.53, 8.34, 35.86], [2.67, 6.98, 33.95], [-1.53, 8.34, 31.98], [2.7, 6.98, 30.01], [-1.5, 8.36, 28.07], [2.72, 7.02, 26.14], [1.31, 8.34, 35.86], [-0.17, 6.98, 33.95], [1.31, 8.34, 31.98], [-0.14, 6.97, 30.02], [1.28, 8.32, 28.06], [-0.18, 6.96, 26.01], [0.97, 0.18, 35.86], [2.79, 9.7, 33.95], [0.97, 0.18, 31.98], [2.76, 9.7, 30.01], [0.88, 0.22, 28.04], [2.74, 9.7, 26.2], [3.81, 0.18, 35.86], [-0.06, 9.7, 33.95], [3.81, 0.18, 31.98], [-0.08, 9.7, 30.02], [3.71, 0.17, 28.05], [-0.03, 9.73, 26.04], [1.09, 2.9, 35.86], [5.29, 1.54, 33.95], [1.08, 2.9, 31.98], [5.26, 1.54, 30.04], [1.1, 2.9, 28.06], [5.29, 1.55, 26.05], [3.93, 2.9, 35.86], [2.45, 1.54, 33.95], [3.93, 2.9, 31.98], [2.42, 1.54, 30.02], [3.93, 2.9, 28.08], [2.42, 1.56, 26.1]], "relaxed_positions_A": [[1.3, 0.97, 7.58], [-0.12, 2.42, 7.34], [3.92, 4.63, 7.34], [1.24, 5.14, 7.85], [2.87, 2.13, 8.04], [4.25, 3.16, 8.11], [1.34, 5.21, 9.5], [1.1, 0.82, 9.59], [4.39, 3.26, 9.84], [3.98, 0.38, 10.25], [1.52, 3.7, 10.25], [2.61, 1.94, 10.56], [-0.32, 3.98, 11.66], [2.27, 0.04, 12.04], [0.7, 2.16, 12.03], [3.55, 2.64, 12.26], [1.18, 5.09, 12.75], [0.9, 0.67, 12.82], [3.74, 2.78, 13.95], [-0.57, 3.79, 14.02], [1.09, 0.81, 14.51], [2.37, 3.39, 14.76], [3.93, 1.29, 14.76], [0.9, 4.89, 15.09], [2.1, 1.56, 16.22], [0.62, 3.05, 16.55], [-0.94, 5.15, 16.55], [0.26, 0.19, 16.81], [3.57, 2.65, 17.29], [-0.75, 3.67, 17.36], [0.45, 0.33, 18.49], [1.82, 1.35, 18.56], [-0.59, 3.78, 19.06], [4.76, 0.94, 19.28], [2.3, 4.28, 19.26], [3.29, 2.44, 19.63], [0.41, 4.54, 20.75], [3.07, 0.61, 21.09], [1.45, 2.73, 21.02], [4.19, 3.13, 21.47], [0.32, 0.2, 21.72], [1.69, 1.25, 21.85], [4.43, 3.3, 23.14], [0.14, 4.31, 23.06], [1.79, 1.4, 23.5], [3.09, 4.05, 23.93], [4.76, 1.8, 23.94], [0.08, -0.01, 23.82], [2.95, 6.41, 7.58], [1.53, 7.86, 7.34], [-0.12, 10.07, 7.34], [2.88, 10.58, 7.85], [-1.17, 7.57, 8.04], [0.21, 8.6, 8.11], [2.98, 10.65, 9.5], [2.74, 6.26, 9.59], [0.35, 8.7, 9.84], [-0.06, 5.82, 10.25], [3.16, 9.14, 10.25], [-1.43, 7.38, 10.56], [1.33, 9.42, 11.66], [3.92, 5.48, 12.04], [2.35, 7.6, 12.03], [-0.49, 8.08, 12.26], [2.82, 10.53, 12.75], [2.55, 6.11, 12.82], [-0.3, 8.22, 13.95], [1.07, 9.23, 14.02], [2.74, 6.25, 14.51], [-1.66, 8.83, 14.76], [-0.1, 6.73, 14.76], [2.55, 10.33, 15.09], [3.74, 7.0, 16.22], [2.27, 8.49, 16.55], [0.71, 10.59, 16.55], [1.9, 5.63, 16.81], [-0.47, 8.09, 17.29], [0.9, 9.11, 17.36], [2.1, 5.77, 18.49], [3.46, 6.79, 18.56], [1.07, 9.23, 19.06], [0.71, 6.37, 19.28], [-1.75, 9.72, 19.27], [-0.75, 7.87, 19.63], [2.11, 9.99, 20.72], [-1.0, 6.05, 21.12], [3.08, 8.13, 20.99], [0.14, 8.63, 21.44], [1.91, 5.63, 21.73], [3.28, 6.68, 21.85], [0.48, 8.75, 23.09], [1.95, 9.64, 23.01], [3.27, 6.86, 23.52], [-0.68, 9.64, 23.98], [0.45, 7.21, 23.89], [1.59, 5.51, 23.84], [4.06, 5.64, 35.86], [2.59, 4.28, 33.94], [4.06, 5.64, 31.98], [2.61, 4.3, 30.04], [4.14, 5.66, 28.05], [2.65, 4.27, 26.03], [1.22, 5.64, 35.86], [-0.26, 4.28, 33.94], [1.22, 5.64, 31.98], [-0.23, 4.28, 30.0], [1.33, 5.64, 28.04], [-0.16, 4.28, 26.19], [-1.51, 8.36, 35.86], [2.7, 7.0, 33.94], [-1.51, 8.36, 31.98], [2.72, 7.01, 30.01], [-1.45, 8.36, 28.07], [2.78, 7.04, 26.12], [1.33, 8.36, 35.86], [-0.14, 7.0, 33.94], [1.33, 8.36, 31.98], [-0.12, 6.99, 30.03], [1.3, 8.35, 28.06], [-0.1, 6.98, 26.0], [1.0, 0.2, 35.86], [2.81, 9.72, 33.94], [1.0, 0.2, 31.98], [2.79, 9.72, 30.0], [0.92, 0.22, 28.06], [2.76, 9.72, 26.22], [3.84, 0.2, 35.86], [-0.03, 9.72, 33.94], [3.84, 0.2, 31.98], [-0.05, 9.72, 30.03], [3.75, 0.2, 28.07], [0.0, 9.73, 26.02], [1.11, 2.92, 35.86], [5.32, 1.56, 33.94], [1.11, 2.92, 31.98], [5.29, 1.56, 30.05], [1.13, 2.92, 28.09], [5.27, 1.58, 26.05], [3.95, 2.92, 35.86], [2.47, 1.56, 33.94], [3.95, 2.92, 31.98], [2.45, 1.56, 30.03], [3.95, 2.92, 28.09], [2.4, 1.56, 26.15]], "largest_force_eV_per_A": 0.025}, "run_times": ["structure search with the learned potential PET-MAD and D3 (144 atoms): 409 s on 16 vCPUs (AMD EPYC).", "r²SCAN+rVV10 potentials and edges of a bulk crystal in our DFT code (12 atoms): 7 s on 16 vCPUs (AMD EPYC).", "HSE06 band edges of a bulk crystal in our DFT code (12 atoms): 10 s on 16 vCPUs (AMD EPYC).", "r²SCAN+rVV10 relaxation of a slab in our DFT code, 3 runs (48 to 144 atoms): 44 to 546 s each on 16 vCPUs (AMD EPYC).", "r²SCAN+rVV10 single point of a slab in our DFT code, 3 runs (48 to 144 atoms): 49 to 1,150 s each on 16 vCPUs (AMD EPYC)."]}